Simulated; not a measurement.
{"formula": "In2SnS4", "space_group": "Pnma", "property": "effective masses", "method": {"name": "r²SCAN without spin–orbit coupling or phonons, as the bare bands' conductivity masses, averaged over each edge's carriers at 300 K", "program": "The DFT code and BoltzTraP2 26.3.1", "known_error": "In our tests against HSE06 with spin–orbit coupling, r²SCAN's mean masses were 8% off for the electrons of 12 semiconductors and 13% off for the holes of nine, which were mostly too light."}, "notes": ["A carrier's mass is the harmonic mean over directions.", "The distance to the next band is the least at one k-point, among the states within 0.1 eV of the edge."], "structure": {"cell": {"a": 12.535, "b": 3.943, "c": 13.19}, "sites": [["In", "4c", 0.0683, 0.25, 0.0996], ["In", "4c", 0.1119, 0.25, 0.6305], ["Sn", "4c", 0.2945, 0.25, 0.8648], ["S", "4c", 0.0882, 0.25, 0.444], ["S", "4c", 0.2738, 0.25, 0.1769], ["S", "4c", 0.3802, 0.25, 0.4801], ["S", "4c", 0.4663, 0.25, 0.736]], "relaxed_in": "r²SCAN", "starting_structure": "a guess, made by putting other elements into another crystal's structure, and relaxing or resizing it with learned potentials"}, "values": {"electron_mass_mₑ": 0.42, "electron_masses_by_direction_mₑ": {"along b": 0.29, "along a": 0.33, "along c": 1.4}, "electron_density_of_states_mass_mₑ": 0.5, "effective_density_of_conduction_states_at_300_K_per_cm3": 8.9e+18, "conduction_bottom_at": "Γ", "distance_to_the_next_conduction_band_eV": 0.17, "hole_mass_mₑ": 1.0, "hole_masses_by_direction_mₑ": {"along b": 0.66, "along a": 1.1, "along c": 1.8}, "hole_density_of_states_mass_mₑ": 0.94, "effective_density_of_valence_states_at_300_K_per_cm3": 2.3e+19, "valence_top_at": "Γ", "distance_to_the_next_valence_band_eV": 0.04}, "ground_state": {"method": "r²SCAN", "program": "dft", "energy_above_hull_meV_per_atom": 22, "magnetic_order": "none"}, "notes_on_the_results": {"notes": ["The remaining notes are on the crystal's structure and ground state.", "At its size, the gap in r²SCAN is typically 20 to 40% too narrow, by our tests, and can be under half the real one."]}, "run_times": {"this_property": ["r²SCAN single point with band energies, 6 runs (28 atoms, 40 k-points): from 19 s (bands at 28 k-points) to 79 s (bands at 320 k-points) on 16 vCPUs (AMD EPYC), summing to 4.7 min.", "BoltzTraP2, band interpolation and Boltzmann transport (28 atoms, 6 bands, 401 irreducible k-points): 8 s on 4 vCPUs (AMD EPYC).", "Together these used 75 vCPU-minutes."]}}